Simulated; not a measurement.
{"formula": "MgCu5In7", "space_group": "Imm2", "property": "orbital make-up of the electronic states", "method": {"name": "r²SCAN, with Löwdin's projections of the states", "program": "our DFT code", "known_error": "In our tests on 61 crystals, our DFT code and VASP agreed within 0.05 eV on a centre and 1 point on a share nine times in ten, but another choice of orbitals often changes a share by 10 to 60% of itself, and typically moves a centre by 0.1 eV, or by 0.3 for an early metal's d and 0.7 for a metal's p."}, "notes": ["Our DFT code projects the states on free atoms' orbitals, made orthogonal by Löwdin's method, and our own script averages over energy, so counts and shares are approximate.", "A shell's centre is the mean energy of the middle 80% of its filled states, over all its element's atoms, and its marks are the means around their 10% and 90% points. Its count includes its share of the bonds, so a formally empty shell has one too.", "Energies are from the Fermi level, and states are counted down to −12 eV, or −17 for In 5s and In 5p. A shell may have gaps between its marks, so its centre is a mean and needn't be a level. Weight in a distant band can pull a mark far out, and the centre too.", "Densities of states are of both spins, and are converged to about 5%, except beside narrow peaks and in dips. Those at the Fermi level are averaged over about 0.1 eV, so beside a steep edge they take in its tail.", "The rest of the states lies in shells that aren't named, such as most elements' outer s, or in no orbital, as between the atoms. Most metals' empty p shells aren't projected on, so their neighbours' counts and shares take in part of that weight.", "These states are calculated without spin–orbit coupling, which would split In 5p."], "caution": "The crystal's structure or ground state is in some doubt; see the notes after the results.", "values": {"filled_shells": {"Cu 3d": {"electrons_per_atom": 9.8, "centre_eV": -3.42, "lower_mark_eV": -4.3, "upper_mark_eV": -2.5}, "In 5s": {"electrons_per_atom": 1.2, "centre_eV": -5.78, "lower_mark_eV": -9.4, "upper_mark_eV": -1.3}, "In 5p": {"electrons_per_atom": 2.3, "centre_eV": -3.75, "lower_mark_eV": -8.0, "upper_mark_eV": -0.7}}, "states_at_the_fermi_level_per_eV_per_atom": 0.28, "mean_states_per_eV_per_atom_in_ranges_from_the_fermi_level": {"−1.5 to 0 eV": 0.33, "−0.3 to 0 eV": 0.27, "0 to 0.3 eV": 0.33, "0 to 1.5 eV": 0.31}, "shares_at_the_fermi_level_percent": {"In 5p": 51, "In 5s": 20, "Cu 3d": 10, "the rest": 18}, "states_at_the_fermi_level_per_eV_per_atom_of_its_element": {"Cu 3d": 0.076, "In 5s": 0.1, "In 5p": 0.27}}, "structure": {"cell": {"a": 5.537, "b": 9.036, "c": 9.74}, "sites": [["Mg", "2a", 0, 0, 0], ["Cu", "2b", 0, 0.5, 0.333], ["Cu", "8e", 0.2388, 0.2357, 0.8489], ["In", "2a", 0, 0, 0.4118], ["In", "2a", 0, 0, 0.7126], ["In", "2b", 0, 0.5, 0.8376], ["In", "4d", 0, 0.3272, 0.5782], ["In", "4d", 0, 0.3158, 0.1097]], "relaxed_in": "r²SCAN", "starting_structure": "a guess, made by putting other elements into a known structure and scaling its cell"}, "ground_state": {"method": "r²SCAN", "program": "our DFT code", "energy_above_hull_meV_per_atom": 102, "magnetic_order": "none"}, "notes_on_the_results": {"notes": ["Within 1.5 eV of the Fermi level the density of states, per eV and atom and averaged over about 0.1 eV, is highest (0.41) at −0.80 eV. Within 1.5 eV of the Fermi level it is lowest (0.26) at −0.15 eV.", "The remaining notes are on the crystal's structure and ground state.", "The crystal's relaxation moved far from the starting structure."]}, "run_times": {"this_property": ["Our DFT code, r²SCAN single point with density of states (13 atoms, 8×8×8 k-mesh, 14×14×14 k-mesh for the density of states): 5.8 min on 16 vCPUs (Intel Xeon)."]}}